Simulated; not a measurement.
{"formula": "ZnMnCr4Se8", "space_group": "F-43m", "property": "magnetocrystalline anisotropy and orbital moments", "method": {"name": "r²SCAN with spin–orbit coupling, by second variation with a local stand-in for r²SCAN's exchange–correlation kernel in the spins' response", "program": "dft", "known_error": "We haven't tested its orbital moments against measurements."}, "notes": ["The crystal and its order are cubic, so to second order in the coupling no direction is favoured. The fourth-order constant that is left isn't calculated.", "Orbital moments are means over a site's atoms, within atomic spheres, in second variation, and positive where parallel to the atom's spin.", "The finest k-mesh has 64 points, with 165 empty bands and a smearing of 0.05 eV.", "An element's sites are numbered as they come in the structure.", "The remaining notes are on the crystal's structure and ground state.", "r²SCAN can choose the wrong magnetic order, or give one to a crystal that really has none."], "caution": "The crystal's structure or ground state is in some doubt; see the notes after the results.", "structure": {"cell": {"a": 10.598}, "sites": [["Zn", "4a", 0, 0, 0], ["Mn", "4c", 0.25, 0.25, 0.25], ["Cr", "16e", 0.6251, 0.6251, 0.6251], ["Se", "16e", 0.3857, 0.3857, 0.3857], ["Se", "16e", 0.8656, 0.8656, 0.8656]], "relaxed_in": "r²SCAN", "starting_structure": "a guess, made by putting other elements into another crystal's structure, and relaxing or resizing it with learned potentials"}, "values": {"anisotropy_constant_MJ_per_m3": null, "spin_magnetisation_T": 0.67, "orbital_moments_μB": {"spins along a": {"Mn": 0.009, "Cr": -0.004, "Se1": 0.003, "Se2": 0.002}}}, "ground_state": {"method": "r²SCAN", "program": "dft", "energy_above_hull_meV_per_atom": 0, "magnetic_order": "ferromagnetic"}, "notes_on_the_results": {"notes": ["Spin–orbit coupling is added to the collinear state by second variation. In r²SCAN the spin moments within atomic spheres are Mn 4.21, Cr 2.99, Se1 −0.09, Se2 −0.08 μB. Without spin–orbit coupling, and on a rough k-mesh, the gap is about 0.8 eV.", "The remaining notes are on the crystal's structure and ground state.", "The gap depends on the magnetic order: on the k-points of the final runs in r²SCAN, an order with opposed spins at +9.5 meV per Mn or Cr atom has a gap about 0.4 eV wider than the given order's.", "Without a U, the gap in r²SCAN of a compound with moments on an open d shell can be several times too narrow."]}, "run_times": {"this_property": ["r²SCAN single point with force-theorem magnetic anisotropy (14 atoms, 4×4×4 k-mesh, spin-polarised): 91 s on 4 vCPUs (AMD EPYC)."]}}